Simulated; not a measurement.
{"material": "P4₂/nmc ZrO₂(001) on Cmcm Sr₃Sn₂O₇(100)", "family": "junctions of semiconductors and insulators", "design": {"substrate": "Sr3Sn2O7", "film": "ZrO2 P4_2/nmc", "fit": 1}, "method": "One abrupt interface between two stoichiometric slabs in vacuum, at 0 K, with the film strained to the substrate. Indices are on the axes of each space group's standard setting. Each crystal was relaxed beforehand in r²SCAN+rVV10 in VASP. The learned potential PET-MAD ranked its faces and endings, and with D3 chose the arrangement, and but for magnetic metals and some other magnets set the film's thinning and inner displacements and each slab's far face, which DFT holds as they are. r²SCAN+rVV10 in our DFT code (PAW, 480 eV, dipole correction) relaxed up to 6 Å on each side of the interface, and the same atoms of each slab alone, for up to three pairs of endings. The values are those of the pair with the highest work of separation less the cost of its two cuts, which is the potential's less what the bare slabs gain in DFT. Band edges are those of the unstrained bulk crystals in HSE06, plus any spin–orbit shift from r²SCAN in VASP, lined up by the atoms' potentials in each slab's middle, and followed to the interface along any field there.", "check_against_measurements": {"summary": "The valence offsets were compared with published measurements on 103 pairs, whatever face was measured, and the conduction offsets on 40, many of them derived from measured gaps. They were 0.91 and 0.93 eV off (root mean square). Half of the valence offsets were within 0.38 eV, but 19 missed by over 1 eV, and the worst by 3.9 eV. Sorted afterwards, those with a face that is said to be made neutral by a partly filled plane, or with a warning of a field, did no better than predicting no change, and those with a gap of over 6 eV were about 1.2 eV off. The work and the dipole are unchecked. About a fifth of the library was added after this comparison: most of its magnets, ordered alloys and semimetals, every crystal of over 24 atoms, and those with Pr, Nd or a noble gas.", "properties": {"valence offset": {"bar": "missed, with a mean error in a change of 0.92 eV, against a bar of 0.35 and 1.76 for predicting no change", "least_change_taken_as_resolved": "0.95 eV"}, "conduction offset": {"bar": "missed, with a mean error in a change of 0.70 eV, against a bar of 0.35 and 1.42 for predicting no change", "least_change_taken_as_resolved": "0.95 eV"}}}, "known_limit": "Our DFT code often warns that a k-mesh, which is shifted off Γ, lacks the crystal's symmetry. For 107 bulk crystals with that warning, the HSE06 gaps were within 0.1 eV of VASP's. Its effect on the slabs is untested.", "warnings": ["Nothing tests how far the two crystals would react in time, or whether this interface could be grown. Other faces, endings or oxygen contents can give very different values."], "substrate": {"formula": "Sr3Sn2O7", "space_group": "Cmcm", "lattice_lengths_A": [20.533, 5.791, 5.709], "face": "(100)", "cells_in_the_ending": 1, "outer_planes_before_relaxing": "Sr₂O₂, Sn₂O₂ at 1.9 Å, O₂ at 2.3 Å", "on_the_relaxed_bare_face": "each element's outermost atom lies at a depth of 0.0 Å for O, 0.2 Å for Sr and 2.0 Å for Sn", "hse06_gap_eV": 4.13, "r2scan_rvv10_gap_without_spin_orbit_coupling_eV": 3.16, "spin_orbit_coupling_included": true, "bare_ionisation_energy_eV": 5.34, "bare_electron_affinity_eV": 1.21}, "film": {"formula": "ZrO2", "space_group": "P4_2/nmc", "lattice_lengths_A": [3.596, 3.596, 5.201], "face": "(001)", "cells_in_the_ending": 1, "outer_planes_before_relaxing": "O, Zr at 1.0 Å, O at 2.1 Å, O at 2.6 Å", "on_the_relaxed_bare_face": "each element's outermost atom lies at a depth of 0.0 Å for O and 0.9 Å for Zr", "note": "The lattice lengths are the unstrained crystal's, and the bare levels the strained film's.", "hse06_gap_eV": 5.69, "r2scan_rvv10_gap_without_spin_orbit_coupling_eV": 4.58, "spin_orbit_coupling_included": true, "bare_ionisation_energy_eV": 8.81, "bare_electron_affinity_eV": 3.12}, "fit": "5 cells of ZrO₂(001) on 2 of Sr₃Sn₂O₇(100), with [2-10] along [01-1], in 66.1 Å² and 201 atoms; the film is strained by +1.8% and +0.4% in the plane and −0.2% along its normal", "values": {"valence_offset_eV": -0.84, "conduction_offset_eV": 0.72, "work_of_separation_J_per_m2": 1.09, "shortest_distance_across_A": 2.05, "interface_dipole_eV": 2.62, "alignment": "straddling (type I), with the lower conduction edge in Sr₃Sn₂O₇ and the higher valence edge in Sr₃Sn₂O₇"}, "standard_errors": {}, "definitions": {"valence_offset_eV": "The film's valence edge less the substrate's.", "conduction_offset_eV": "The film's conduction edge less the substrate's.", "work_of_separation_J_per_m2": "The energy to part the interface into two relaxed slabs, with the film still strained.", "shortest_distance_across_A": "The shortest distance between an atom of the substrate and one of the film.", "interface_dipole_eV": "How far joining raises the film's levels against the substrate's, from where a common vacuum level puts them."}, "search": ["the learned potential PET-MAD, with D3's dispersion, relaxed 32 placings, and has a work of separation of 1.13 J/m² for this one", "Sr₃Sn₂O₇ ends, before relaxing and in one cell of its face, in Sr₂O₂, Sn₂O₂ at 1.9 Å, O₂ at 2.3 Å", "ZrO₂ ends, before relaxing and in one cell of its face, in O, Zr at 1.0 Å, O at 2.1 Å, O at 2.6 Å"], "other_endings": [], "bonding": "shortest distance across 2.05 Å (Zr–O, the film's atom first); contacts within 1.17 times their covalent radii and 0.7 Å of both atoms' shortest: Zr–O 3.0 per nm² at 2.05 Å, O–Sr 10.6 per nm² at 2.38–3.05 Å, Zr–Sr 1.5 per nm² at 3.42 Å", "structure": {"cell_A": [[5.709, 5.791, 0.0], [-5.709, 5.791, 0.0], [0.0, 0.0, 51.2]], "symbols": "O O Sr Sr O O Sn Sn O O Sr Sr O O O O Sn Sn O O Sr Sr O O O O Sr Sr O O Sn Sn O O Sr Sr O O O O Sn Sn O O Sr Sr O O O O Sr Sr O O Sn Sn O O Sr Sr O O O O Sn Sn O O Sr Sr O O O O Sr Sr O O Sn Sn O O Sr Sr O O O O Sn Sn O O Sr Sr O O O Zr O O Zr O O Zr O O Zr O O Zr O O Zr O O Zr O O Zr O O Zr O O Zr O O Zr O O Zr O O Zr O O Zr O O Zr O O Zr O O Zr O O Zr O O Zr O O Zr O O Zr O O Zr O O Zr O O Zr O O Zr O O Zr O O Zr O O Zr O O Zr O O Zr O O Zr O O Zr O O Zr O O Zr O O Zr O", "substrate_atoms": 96, "positions_from_the_learned_potential_A": [[1.44, 1.78, 6.64], [-1.44, 9.8, 6.64], [1.43, 4.23, 6.86], [-1.44, 7.35, 6.86], [-2.86, 5.78, 8.4], [5.7, 5.8, 8.38], [-4.28, 7.23, 8.64], [4.28, 4.35, 8.64], [-2.85, 8.68, 8.96], [0.01, 2.9, 8.95], [-1.43, 7.26, 10.67], [1.43, 4.32, 10.67], [4.28, 4.74, 10.66], [-4.29, 6.84, 10.66], [2.85, 2.9, 12.38], [0.0, 2.9, 12.38], [4.28, 4.35, 12.67], [-4.28, 7.23, 12.67], [-2.85, 5.79, 12.92], [-0.0, 0.0, 12.92], [-1.43, 7.3, 14.49], [1.43, 4.28, 14.49], [-1.43, 9.82, 14.7], [1.43, 1.76, 14.7], [1.43, 4.65, 16.87], [-1.43, 6.93, 16.87], [-4.28, 7.18, 17.08], [4.28, 4.41, 17.08], [2.85, 2.9, 18.66], [0.0, 2.9, 18.66], [1.43, 4.34, 18.9], [-1.43, 7.24, 18.9], [-2.85, 5.79, 19.19], [-0.0, 0.0, 19.19], [-1.4, 10.1, 20.88], [-4.23, 7.28, 20.91], [-1.48, 7.57, 20.95], [1.4, 4.03, 20.95], [3.06, 5.58, 22.64], [0.18, 6.02, 22.89], [-1.51, 7.21, 23.02], [1.47, 4.39, 23.05], [2.61, 2.68, 23.33], [-0.14, 3.16, 23.11], [4.41, 4.62, 24.84], [1.19, 1.25, 24.83], [-1.68, 6.58, 25.22], [1.77, 5.0, 25.2], [1.44, 7.57, 6.64], [-1.44, 4.01, 6.64], [1.43, 10.02, 6.86], [-1.44, 1.55, 6.86], [2.85, 5.78, 8.4], [-0.01, 5.8, 8.38], [1.43, 7.23, 8.64], [-1.43, 4.35, 8.64], [2.86, 8.68, 8.96], [0.01, 8.69, 8.95], [-1.43, 1.47, 10.67], [1.43, 10.12, 10.67], [-1.43, 4.74, 10.66], [1.42, 6.84, 10.66], [-2.85, 2.9, 12.38], [-0.0, 8.69, 12.38], [-1.43, 4.35, 12.67], [1.43, 7.23, 12.67], [2.85, 5.79, 12.92], [0.0, 5.79, 12.92], [-1.43, 1.51, 14.49], [1.43, 10.07, 14.49], [-1.43, 4.03, 14.7], [1.43, 7.55, 14.7], [-4.28, 4.65, 16.87], [4.28, 6.93, 16.87], [1.43, 7.18, 17.08], [-1.43, 4.41, 17.08], [-2.85, 2.9, 18.66], [0.0, 8.69, 18.66], [1.43, 10.13, 18.9], [-1.43, 1.45, 18.9], [2.85, 5.79, 19.19], [-0.0, 5.79, 19.19], [-1.3, 4.37, 20.93], [1.46, 7.18, 20.95], [-1.42, 1.86, 20.89], [1.28, 9.7, 20.88], [-2.7, 5.6, 22.62], [0.15, 0.16, 22.6], [-1.44, 1.47, 22.86], [1.37, 10.11, 22.84], [2.61, 8.47, 22.98], [-0.3, 8.82, 23.2], [-1.75, 4.12, 24.73], [1.26, 7.51, 24.88], [4.36, 7.14, 24.82], [-4.32, 4.47, 24.81], [1.22, 9.45, 44.56], [-2.77, 3.08, 43.62], [-2.2, 4.82, 42.72], [1.22, 9.46, 41.96], [-3.94, 5.4, 41.01], [-2.22, 4.84, 40.01], [1.21, 9.48, 39.39], [-2.79, 3.1, 38.39], [-2.22, 4.84, 37.37], [1.21, 9.47, 36.83], [-3.93, 5.42, 35.81], [-2.22, 4.84, 34.77], [1.21, 9.47, 34.24], [-2.79, 3.1, 33.2], [-2.25, 4.88, 32.22], [1.23, 9.51, 31.67], [-3.73, 5.32, 30.54], [-2.12, 4.51, 29.69], [1.26, 9.4, 29.04], [-2.8, 2.85, 28.13], [-2.26, 4.46, 27.03], [-1.06, 2.5, 44.56], [0.65, 1.92, 43.62], [1.23, 3.66, 42.72], [-1.07, 2.51, 41.96], [-0.51, 4.25, 41.01], [1.21, 3.68, 40.01], [-1.07, 2.53, 39.39], [0.64, 1.94, 38.39], [1.21, 3.68, 37.37], [-1.08, 2.52, 36.83], [-0.51, 4.26, 35.81], [1.21, 3.68, 34.77], [-1.08, 2.52, 34.24], [0.64, 1.94, 33.2], [1.2, 3.68, 32.19], [-1.1, 2.54, 31.66], [-0.4, 4.14, 30.61], [1.16, 3.37, 29.55], [-1.09, 2.21, 29.02], [0.65, 1.6, 28.15], [1.19, 2.94, 26.81], [0.08, 5.98, 44.56], [1.8, 5.4, 43.62], [2.37, 7.14, 42.72], [0.08, 5.98, 41.96], [0.63, 7.72, 41.01], [2.35, 7.16, 40.01], [0.07, 6.01, 39.39], [1.78, 5.42, 38.39], [2.35, 7.15, 37.37], [0.07, 6.0, 36.83], [0.64, 7.73, 35.81], [2.35, 7.16, 34.77], [0.07, 6.0, 34.24], [1.78, 5.42, 33.2], [2.35, 7.14, 32.24], [0.08, 5.97, 31.43], [0.68, 7.82, 30.65], [2.32, 7.13, 29.73], [0.04, 5.74, 27.98], [1.72, 4.99, 27.24], [2.32, 7.09, 27.02], [3.51, 4.82, 44.56], [-0.49, 10.03, 43.62], [0.08, 0.19, 42.72], [3.5, 4.82, 41.96], [4.05, 6.56, 41.01], [0.07, 0.21, 40.01], [3.49, 4.85, 39.39], [-0.51, 10.05, 38.39], [0.06, 0.21, 37.37], [3.49, 4.84, 36.83], [4.06, 6.57, 35.81], [0.07, 0.21, 34.77], [3.49, 4.84, 34.24], [-0.51, 10.05, 33.2], [-0.07, 0.25, 32.26], [3.46, 4.79, 31.5], [4.07, 6.6, 30.66], [-5.64, 5.81, 29.71], [3.29, 4.63, 28.58], [-0.49, 9.97, 28.13], [-5.67, 5.81, 27.02], [-3.34, 7.13, 44.56], [-1.63, 6.56, 43.62], [-1.06, 8.29, 42.72], [-3.35, 7.14, 41.96], [2.91, 3.09, 41.01], [-1.08, 8.32, 40.01], [-3.36, 7.16, 39.39], [-1.65, 6.58, 38.39], [-1.08, 8.31, 37.37], [-3.36, 7.15, 36.83], [2.92, 3.1, 35.81], [-1.07, 8.31, 34.77], [-3.36, 7.16, 34.24], [-1.65, 6.58, 33.2], [-1.05, 8.29, 32.19], [-3.37, 7.14, 31.5], [2.96, 3.08, 30.51], [-1.03, 8.3, 29.58], [-3.19, 6.78, 28.69], [-1.63, 6.5, 27.26], [-0.85, 8.55, 26.8]], "relaxed_positions_A": [[1.44, 1.78, 6.64], [-1.44, 9.8, 6.64], [1.43, 4.23, 6.86], [-1.44, 7.35, 6.86], [-2.86, 5.78, 8.4], [5.7, 5.8, 8.38], [-4.28, 7.23, 8.64], [4.28, 4.35, 8.64], [-2.85, 8.68, 8.96], [0.01, 2.9, 8.95], [-1.43, 7.26, 10.67], [1.43, 4.32, 10.67], [4.28, 4.74, 10.66], [-4.29, 6.84, 10.66], [2.85, 2.9, 12.38], [0.0, 2.9, 12.38], [4.28, 4.35, 12.67], [-4.28, 7.23, 12.67], [-2.85, 5.79, 12.92], [0.0, 0.0, 12.92], [-1.43, 7.3, 14.49], [1.43, 4.28, 14.49], [-1.43, 9.82, 14.7], [1.43, 1.76, 14.7], [1.43, 4.65, 16.87], [-1.43, 6.93, 16.87], [-4.28, 7.18, 17.08], [4.28, 4.41, 17.08], [2.85, 2.9, 18.66], [0.0, 2.9, 18.66], [1.43, 4.34, 18.9], [-1.43, 7.24, 18.9], [-2.85, 5.79, 19.19], [0.0, 0.0, 19.19], [-1.4, 10.1, 20.88], [-4.24, 7.28, 20.91], [-1.49, 7.57, 20.95], [1.41, 4.03, 20.95], [3.05, 5.58, 22.64], [0.17, 6.02, 22.89], [-1.52, 7.21, 23.02], [1.46, 4.39, 23.05], [2.62, 2.7, 23.34], [-0.13, 3.15, 23.12], [4.4, 4.61, 24.83], [1.19, 1.25, 24.83], [-1.68, 6.59, 25.21], [1.75, 5.0, 25.19], [1.44, 7.57, 6.64], [-1.44, 4.01, 6.64], [1.43, 10.02, 6.86], [-1.44, 1.55, 6.86], [2.85, 5.78, 8.4], [-0.01, 5.8, 8.38], [1.43, 7.23, 8.64], [-1.43, 4.35, 8.64], [2.86, 8.68, 8.96], [0.01, 8.69, 8.95], [-1.43, 1.47, 10.67], [1.43, 10.12, 10.67], [-1.43, 4.74, 10.66], [1.42, 6.84, 10.66], [-2.85, 2.9, 12.38], [0.0, 8.69, 12.38], [-1.43, 4.35, 12.67], [1.43, 7.23, 12.67], [2.85, 5.79, 12.92], [0.0, 5.79, 12.92], [-1.43, 1.51, 14.49], [1.43, 10.07, 14.49], [-1.43, 4.03, 14.7], [1.43, 7.55, 14.7], [-4.28, 4.65, 16.87], [4.28, 6.93, 16.87], [1.43, 7.18, 17.08], [-1.43, 4.41, 17.08], [-2.85, 2.9, 18.66], [0.0, 8.69, 18.66], [1.43, 10.13, 18.9], [-1.43, 1.45, 18.9], [2.85, 5.79, 19.19], [0.0, 5.79, 19.19], [-1.31, 4.37, 20.92], [1.45, 7.18, 20.94], [-1.42, 1.86, 20.89], [1.29, 9.7, 20.88], [-2.71, 5.61, 22.63], [0.14, 0.15, 22.6], [-1.44, 1.47, 22.86], [1.37, 10.1, 22.83], [2.62, 8.47, 22.98], [-0.3, 8.82, 23.19], [-1.74, 4.13, 24.73], [1.25, 7.5, 24.87], [4.36, 7.13, 24.82], [-4.32, 4.47, 24.8], [1.22, 9.44, 44.55], [-2.78, 3.08, 43.62], [-2.21, 4.81, 42.71], [1.21, 9.45, 41.95], [-3.95, 5.4, 41.01], [-2.22, 4.83, 40.01], [1.2, 9.47, 39.38], [-2.8, 3.09, 38.38], [-2.23, 4.83, 37.36], [1.2, 9.46, 36.82], [-3.94, 5.41, 35.8], [-2.22, 4.83, 34.77], [1.2, 9.47, 34.23], [-2.8, 3.09, 33.2], [-2.22, 4.86, 32.21], [1.24, 9.5, 31.67], [-3.73, 5.32, 30.53], [-2.12, 4.52, 29.68], [1.26, 9.4, 29.04], [-2.8, 2.86, 28.12], [-2.26, 4.48, 27.03], [-1.07, 2.5, 44.55], [0.65, 1.92, 43.62], [1.22, 3.65, 42.71], [-1.07, 2.5, 41.95], [-0.52, 4.24, 41.01], [1.2, 3.68, 40.01], [-1.08, 2.52, 39.38], [0.63, 1.94, 38.38], [1.2, 3.67, 37.36], [-1.08, 2.52, 36.82], [-0.51, 4.25, 35.8], [1.2, 3.68, 34.77], [-1.08, 2.52, 34.23], [0.63, 1.94, 33.2], [1.2, 3.67, 32.18], [-1.09, 2.52, 31.66], [-0.41, 4.13, 30.61], [1.16, 3.38, 29.55], [-1.09, 2.21, 29.02], [0.65, 1.6, 28.16], [1.21, 2.93, 26.82], [0.07, 5.97, 44.55], [1.79, 5.39, 43.62], [2.36, 7.13, 42.71], [0.07, 5.97, 41.95], [0.62, 7.71, 41.01], [2.34, 7.15, 40.01], [0.06, 6.0, 39.38], [1.77, 5.41, 38.38], [2.34, 7.15, 37.36], [0.06, 5.99, 36.82], [0.63, 7.73, 35.8], [2.34, 7.15, 34.77], [0.06, 5.99, 34.23], [1.77, 5.41, 33.2], [2.36, 7.14, 32.24], [0.09, 5.96, 31.43], [0.67, 7.82, 30.65], [2.32, 7.14, 29.72], [0.04, 5.75, 27.97], [1.72, 5.0, 27.24], [2.32, 7.1, 27.02], [3.5, 4.81, 44.55], [-0.5, 10.02, 43.62], [0.08, 0.18, 42.71], [3.49, 4.82, 41.95], [4.05, 6.56, 41.01], [0.06, 0.2, 40.01], [3.49, 4.84, 39.38], [-0.51, 10.04, 38.38], [0.06, 0.2, 37.36], [3.48, 4.83, 36.82], [4.05, 6.57, 35.8], [0.06, 0.2, 34.77], [3.48, 4.83, 34.23], [-0.51, 10.04, 33.2], [-0.06, 0.24, 32.25], [3.46, 4.78, 31.5], [4.06, 6.59, 30.65], [-5.63, 5.82, 29.71], [3.3, 4.66, 28.58], [-0.49, 9.98, 28.13], [-5.66, 5.82, 27.01], [-3.35, 7.13, 44.55], [-1.64, 6.55, 43.62], [-1.07, 8.29, 42.71], [-3.36, 7.13, 41.95], [2.9, 3.08, 41.01], [-1.08, 8.31, 40.01], [-3.36, 7.16, 39.38], [-1.65, 6.57, 38.38], [-1.09, 8.31, 37.36], [-3.37, 7.15, 36.82], [2.91, 3.09, 35.8], [-1.08, 8.31, 34.77], [-3.37, 7.15, 34.23], [-1.65, 6.57, 33.2], [-1.05, 8.28, 32.19], [-3.36, 7.13, 31.5], [2.95, 3.07, 30.51], [-1.03, 8.32, 29.58], [-3.19, 6.79, 28.7], [-1.64, 6.51, 27.26], [-0.85, 8.56, 26.8]], "largest_force_eV_per_A": 0.021}, "run_times": ["structure search with the learned potential PET-MAD and D3 (201 atoms): 514 s on 16 vCPUs (AMD EPYC).", "r²SCAN+rVV10 potentials and edges of a bulk crystal in our DFT code, 2 runs (6 to 24 atoms): 4 to 11 s each on 16 vCPUs (AMD EPYC).", "HSE06 band edges of a bulk crystal in our DFT code (24 atoms): 8 s on 60 vCPUs (AMD EPYC).", "HSE06 band edges of a bulk crystal in our DFT code (6 atoms): 6 s on 16 vCPUs (AMD EPYC).", "r²SCAN+rVV10 relaxation of a slab in our DFT code, 3 runs (96 to 201 atoms): 43 to 249 s each on 16 vCPUs (AMD EPYC, Intel Xeon).", "r²SCAN+rVV10 single point of a slab in our DFT code (201 atoms): 317 s on 60 vCPUs (Intel Xeon).", "r²SCAN+rVV10 single point of a slab in our DFT code, 2 runs (96 to 105 atoms): 69 to 103 s each on 16 vCPUs (AMD EPYC, Intel Xeon)."]}